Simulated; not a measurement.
{"formula": "SrNb2S4", "space_group": "Pbcm", "property": "effective masses", "method": {"name": "r²SCAN without spin–orbit coupling or phonons, as the bare bands' conductivity masses, averaged over each edge's carriers at 300 K", "program": "The DFT code and BoltzTraP2 26.3.1", "known_error": "In our tests against HSE06 with spin–orbit coupling, r²SCAN's mean masses were 8% off for the electrons of 12 semiconductors and 13% off for the holes of nine, which were mostly too light."}, "notes": ["A carrier's mass is the harmonic mean over directions.", "The distance to the next band is the least at one k-point, among the states within 0.1 eV of the edge.", "Coordinates of k are in the reciprocal axes of the conventional cell."], "values": {"electron_mass_mₑ": 0.77, "electron_masses_by_direction_mₑ": {"along b": 0.53, "along a": 0.97, "along c": 1.0}, "electron_density_of_states_mass_mₑ": 1.7, "effective_density_of_conduction_states_at_300_K_per_cm3": 5.5e+19, "conduction_bottom_at": "zone-boundary point k = (0, 0, 0.5)", "distance_to_the_next_conduction_band_eV": 0.0, "hole_mass_mₑ": 0.6, "hole_masses_by_direction_mₑ": {"along b": 0.41, "along a": 0.75, "along c": 0.81}, "hole_density_of_states_mass_mₑ": 0.61, "effective_density_of_valence_states_at_300_K_per_cm3": 1.2e+19, "valence_top_at": "Γ", "distance_to_the_next_valence_band_eV": 0.47}, "structure": {"cell": {"a": 5.887, "b": 14.852, "c": 6.786}, "sites": [["Sr", "4d", 0.1886, 0.0027, 0.25], ["Nb", "4c", 0.3355, 0.25, 0], ["Nb", "4d", 0.1684, 0.7504, 0.25], ["S", "4d", 0.4924, 0.6459, 0.25], ["S", "4d", 0.5051, 0.8548, 0.25], ["S", "8e", -0.0004, 0.1451, 0.5006]], "relaxed_in": "r²SCAN", "starting_structure": "a guess, made by putting other elements into another crystal's structure, and relaxing or resizing it with learned potentials"}, "ground_state": {"method": "r²SCAN", "program": "dft", "energy_above_hull_meV_per_atom": 0, "magnetic_order": "none"}, "notes_on_the_results": {"notes": ["Two bands meet at the conduction bottom.", "The remaining notes are on the crystal's structure and ground state.", "At its size, the gap in r²SCAN is typically 20 to 40% too narrow, by our tests, and can be under half the real one."]}, "run_times": {"this_property": ["r²SCAN single point with band energies, 7 runs (28 atoms, 48 k-points): from 10 s (bands at 1 k-point) to 60 s (bands at 320 k-points) on 16 vCPUs (AMD EPYC), summing to 5.3 min.", "BoltzTraP2, band interpolation and Boltzmann transport (28 atoms, 7 bands, 628 irreducible k-points): 13 s on 4 vCPUs (AMD EPYC).", "Together these used 85 vCPU-minutes."]}}